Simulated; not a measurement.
{"property": "nucleation of a metal on a surface: a small cluster, flat against heaped", "metal": "Fe", "atoms": 3, "substrate": "monolayer WSe₂", "series": ["Fe clusters on monolayer WSe₂, by the number of atoms", "Clusters of 3 atoms on monolayer WSe₂, by the metal", "Clusters of 3 Fe atoms, by the substrate"], "slab": "It's one free-standing layer. Its cell has 48 atoms.", "method": "Plane-wave PAW DFT, with a dipole correction, a 2×2 k-mesh and 0.03 eV of Gaussian smearing, from which the energies are extrapolated to none. r²SCAN+rVV10 (cutoff 510 eV) chose the structures. PBEsol (420 eV) and rev-vdW-DF2 (420 eV) relaxed those again wherever they give a value, with no wider search. Each of these has its own lattice constant. In the DFT code each final energy had a search for lower electronic states with collinear spins, which doesn't try every magnetic order. There is no spin–orbit, zero-point or thermal term, and no vibrations were calculated. The free atom is in each method's lowest state, which needn't be the real atom's.", "search": "The learned potentials PET-MAD-S v1.6.0 and PET-OMat-S v1.0.0 (with D3) and a third one relaxed 370 random, grown and altered starts, and any that split or came within 4.3 Å of its periodic image was dropped. r²SCAN+rVV10 at 450 eV on a 1×1 k-mesh shifted off Γ began to relax 17 of their low structures, and went on with 7, of which 4 had the full settings. A potential also chose some of the relaxations' steps, but every structure here ends on DFT's own forces (at most 0.06 eV/Å, or 0.08 in the other relaxed methods).", "definitions": "A cluster is heaped if an atom sits on top of others, or stands over 1.2 Å above one and clearly further from the slab, so an upright one counts. Any other is called flat, and can be tilted, puckered or even three-dimensional. Either may be a saddle. One under which a bond of the slab has parted counts apart, as reacted. Reactions, alloying and defects weren't searched for. But for their difference, the energies are of the lower of flat and heaped, and a positive binding is a gain.", "known_errors": "This method missed our own marks against measurements. In r²SCAN+rVV10, dimers' binding on metals had a median error of 47% (0.09 eV; always guessing the measured median gives 34%), too strong in 6 of 14, with the right sign in 10 of 11 changes over 0.1 eV. Lone atoms' binding, nearly all on metals, had a median error of 26% (0.53 eV; always guessing the measured median gives 15%), too strong in 21 of 26, with the right sign in 48 of 62 changes over 0.1 eV. Whether the flat cluster of six is the lower gave the observed wetting in 50 of 59 pairs, and wrongly said 'wets' in 9 and 'does not wet' in 0, while guessing that metals alone are wetted gets 50. No nitride, silica or passivated face was among these. A search of twice the effort from another seed, on 25 random pairs of this sort, ended over 0.1 eV lower for 8 of 129 structures and as much higher for 1 (by at most 1.2 eV, or 11% of that one's binding against free atoms). It found 6 forms that the first hadn't, and missed 3. With a denser mesh (and a metal one layer thicker) or a wider sheet, the binding per atom of 12 clusters of four against free atoms moved by at most 0.09 eV (2%). Heaped less flat moved by at most 0.11 eV (10% of its mean size), but for one case whose new search missed the lowest heap, by 2.0 eV.", "doubts": ["Some of these results are doubtful; see the notes after them."], "note": "Its flat form's atoms differ in height by 1.4 Å, so that form isn't a level layer.", "energies_eV": {"heaped less flat, for the whole cluster (positive if flat is lower)": {"r²SCAN+rVV10": -0.07, "PBEsol": -0.12}, "binding per atom, against lone adatoms": {"r²SCAN+rVV10": 0.78, "PBEsol": 0.75, "rev-vdW-DF2": 0.87}, "binding of the last atom, against a lone adatom": {"r²SCAN+rVV10": 1.54, "PBEsol": 1.71, "rev-vdW-DF2": 1.76}, "energy per atom over the bulk metal": {"r²SCAN+rVV10": 2.83, "PBEsol": 2.79, "rev-vdW-DF2": 2.62}, "binding per atom, against free atoms": {"r²SCAN+rVV10": 2.06, "PBEsol": 2.87, "rev-vdW-DF2": 2.41}}, "agreement_on_the_sign": {"heaped less flat, for the whole cluster (positive if flat is lower)": "all 2 methods agree", "binding per atom, against lone adatoms": "all 3 methods agree"}, "changes_of_form": ["In rev-vdW-DF2 the flat cluster became heaped."], "structures_in_r²SCAN+rVV10": {"surface_cell_ang": [[13.2, 0.0], [6.6, 11.43]], "flat": {"shape": "planar", "raised_atoms": 0, "distances_between_neighbours_ang": [2.23, 2.24, 2.31], "each_atom's_nearest_in_the_slab_ang": ["Se 2.31, Se 2.32, Se 2.32", "Se 2.54", "Se 2.56"], "heights_over_the_clean_slab's_highest_atom_but_H_ang": [1.16, 2.43, 2.6], "largest_move_of_a_slab_atom_but_H_ang": 0.17, "bader_charge_e": 0.72, "atoms'_Hirshfeld_moments_muB": [2.1, 3.1, 3.2], "moment_of_the_cell_muB": 8.0, "highest_filled_and_lowest_empty_level_on_the_mesh_from_the_vacuum_eV": [-3.95, -3.34], "binding_within_the_cluster_lifted_off_and_frozen_eV": 4.29, "binding_of_that_frozen_cluster_to_the_slab_eV": 1.81, "distance_to_its_periodic_image_ang": 11.0, "atoms_from_its_middle_ang": ["Fe -0.83 0.35 -0.90", "Fe 0.05 -1.27 0.37", "Fe 0.78 0.92 0.53"], "nearest_slab_atoms_ang": ["Se -0.82 -1.69 -1.98", "Se 0.94 1.39 -1.98", "Se -2.61 1.37 -2.00", "W -0.84 0.34 -3.63"]}, "heaped": {"shape": "planar", "raised_atoms": 1, "distances_between_neighbours_ang": [2.25, 2.26, 2.26], "each_atom's_nearest_in_the_slab_ang": ["Se 2.59, Se 2.61", "Se 2.28, Se 2.29, Se 2.33", "Se 3.73"], "heights_over_the_clean_slab's_highest_atom_but_H_ang": [1.97, 1.17, 3.39], "largest_move_of_a_slab_atom_but_H_ang": 0.17, "bader_charge_e": 0.68, "atoms'_Hirshfeld_moments_muB": [3.0, 2.0, 3.4], "moment_of_the_cell_muB": 8.0, "highest_filled_and_lowest_empty_level_on_the_mesh_from_the_vacuum_eV": [-3.95, -3.34], "binding_within_the_cluster_lifted_off_and_frozen_eV": 4.31, "binding_of_that_frozen_cluster_to_the_slab_eV": 1.86, "distance_to_its_periodic_image_ang": 11.2, "atoms_from_its_middle_ang": ["Fe -0.34 1.24 -0.21", "Fe 0.10 -0.83 -1.01", "Fe 0.23 -0.41 1.21"], "nearest_slab_atoms_ang": ["Se -1.69 0.09 -2.09", "Se 1.89 0.10 -2.09", "Se 0.10 -2.89 -2.09", "Se 0.11 2.90 -2.16", "W 0.12 -0.89 -3.75"]}}, "lone_adatom": {"binding_against_the_free_atom_eV": {"r²SCAN+rVV10": 1.28, "PBEsol": 2.13, "rev-vdW-DF2": 1.54}, "in_r²SCAN+rVV10": {"each_atom's_nearest_in_the_slab_ang": ["Se 2.25, Se 2.25, Se 2.25"], "heights_over_the_clean_slab's_highest_atom_but_H_ang": [1.01], "largest_move_of_a_slab_atom_but_H_ang": 0.19, "bader_charge_e": 0.52, "atoms'_Hirshfeld_moments_muB": [2.3], "moment_of_the_cell_muB": 2.0, "highest_filled_and_lowest_empty_level_on_the_mesh_from_the_vacuum_eV": [-4.3, -3.41]}}, "free_atom's_unpaired_electrons": {"r²SCAN+rVV10": 4.0, "PBEsol": 4.0, "rev-vdW-DF2": 4.0, "HSE06+D3(BJ)": 4.0}, "bulk_metal_cohesive_energy_eV": {"r²SCAN+rVV10": 4.88, "PBEsol": 5.66, "rev-vdW-DF2": 5.03}, "clean_slab_in_r²SCAN+rVV10": {"band_edges_from_the_vacuum_on_a_3x3_mesh_through_Gamma_eV": [-5.35, -3.64]}, "other_runs": "Those of the lone adatom, the clean slab and the other references are in this pair's record of two atoms, and each smaller cluster's in its own.", "notes_on_the_results": {"doubts": ["With 2 Fe a reacted structure lies lower in r²SCAN+rVV10, so the intact ones that the energies use are only metastable."]}, "run_times": ["relaxations with a learned potential, and not DFT, 4 runs (51 atoms): 1 to 6 s each on one shared H100.", "search for a cluster's structures on the learned potential PET-MAD-S v1.6.0 (51 atoms): 280 s on 8 vCPUs (AMD EPYC).", "search for a cluster's structures on the learned potential PET-OMat-S v1.0.0 (51 atoms): 216 s on 8 vCPUs (Intel Xeon).", "r²SCAN+rVV10 points of a first look at a cluster, in the DFT code, 6 runs (51 atoms): 171 to 427 s each on 8 vCPUs (AMD EPYC, AMD EPYC 9755, Intel Xeon).", "r²SCAN+rVV10 points of a first look at a cluster (first steps chosen on PET-MAD-S v1.6.0, corrected to them), in the DFT code, 4 runs (51 atoms): 206 to 594 s each on 8 vCPUs (AMD EPYC 9755, Intel Xeon).", "r²SCAN+rVV10 points of a first look at a cluster (first steps chosen on PET-OMat-S v1.0.0, corrected to them), in the DFT code, 7 runs (51 atoms): 223 to 678 s each on 8 vCPUs (AMD EPYC 9755, Intel Xeon).", "r²SCAN+rVV10 points that relax a cluster (first steps chosen on PET-OMat-S v1.0.0, corrected to them), in the DFT code, 3 runs (51 atoms): 426 to 1,678 s each on 8 vCPUs (AMD EPYC, AMD EPYC 9755, Intel Xeon).", "r²SCAN+rVV10 points that relax a cluster, in the DFT code, 3 runs (51 atoms): 342 to 870 s each on 8 vCPUs (AMD EPYC 9755, Intel Xeon).", "r²SCAN+rVV10 points that relax a cluster (first steps chosen on PET-MAD-S v1.6.0, corrected to them), in the DFT code (51 atoms): 305 s on 8 vCPUs (Intel Xeon).", "r²SCAN+rVV10 points that relax a cluster, with the search for lower states (first steps chosen on PET-OMat-S v1.0.0, corrected to them), in the DFT code, 2 runs (51 atoms): 1,007 to 1,959 s each on 16 vCPUs (AMD EPYC, Intel Xeon).", "r²SCAN+rVV10 points that relax a cluster, with the search for lower states, in the DFT code, 2 runs (51 atoms): 1,082 to 1,801 s each on 16 vCPUs (Intel Xeon 6975P-C).", "PBEsol points that relax a cluster, with the search for lower states, in the DFT code, 2 runs (51 atoms): 532 to 1,165 s each on 16 vCPUs (Intel Xeon).", "rev-vdW-DF2 points that relax a cluster, with the search for lower states, in the DFT code, 2 runs (51 atoms): 2,068 to 2,829 s each on 16 vCPUs (Intel Xeon).", "r²SCAN+rVV10 single points of a cluster lifted off its slab, with the search for lower states, in the DFT code, 2 runs (3 atoms): 333 to 415 s each on 8 vCPUs (AMD EPYC 9755)."]}